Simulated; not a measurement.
{"series": "Single impacts of Xe at 6.8 eV on bare Pt(111), aimed at point 19 of an evenly scattered sequence", "what_changes": "the angle from the normal", "about": "These values are gathered from the members' own records, and the series may have further members that aren't given here. A pair of members is compared in the methods that have both. The methods disagree on it if two put it in opposite orders, each by more than any stated margin, and it's otherwise too close to tell if one is within that margin. Signs are counted likewise. A percentage is null where the mean size is within the margin. Agreement between methods doesn't show that they're right.", "quantities": [{"quantity": "the share of its energy that the projectile takes away, in %", "methods_and_checks": ["Each value is from one trajectory of a neutral atom into a slab at rest, by Born–Oppenheimer dynamics in VASP in the functional that is named. In r²SCAN this method passed our check against measured scattering and trapping of noble gases on Pt and W, which doesn't test damage or sputtering. The periodic cells are small, which can change what leaves and the damage. Such cells were tested against much larger ones with Ar, on a learned potential. Where either cell lost an atom off its top, both lost as many in about 70%. The counts of broken bonds differed by 28% of their mean. Bonds are judged by distance."], "members": [{"member": "30°", "note": "In r²SCAN: The Xe is reflected, and keeps 2.39 eV (35.2% of its energy). Nothing else leaves within 403 fs. No bond is left broken or new.", "r²SCAN": 35.2}, {"member": "45°", "note": "In r²SCAN: The Xe is reflected, and keeps 3.93 eV (57.7% of its energy). Nothing else leaves within 413 fs. No bond is left broken or new.", "r²SCAN": 57.7}]}, {"quantity": "the projectile's greatest depth beneath the host's highest atom, in Å", "methods_and_checks": ["Each value is from one trajectory of a neutral atom into a slab at rest, by Born–Oppenheimer dynamics in VASP in the functional that is named. In r²SCAN this method passed our check against measured scattering and trapping of noble gases on Pt and W, which doesn't test damage or sputtering."], "members": [{"member": "30°", "r²SCAN": -1.7}, {"member": "45°", "r²SCAN": -1.82}]}, {"quantity": "the greatest kinetic energy of any of the slab's atoms, in eV", "methods_and_checks": ["Each value is from one trajectory of a neutral atom into a slab at rest, by Born–Oppenheimer dynamics in VASP in the functional that is named. In r²SCAN this method passed our check against measured scattering and trapping of noble gases on Pt and W, which doesn't test damage or sputtering."], "members": [{"member": "30°", "r²SCAN": 1.93}, {"member": "45°", "r²SCAN": 1.06}]}, {"quantity": "the potential energy at the step with the greatest force on the projectile, in eV", "methods_and_checks": ["Single points in VASP on structures from one r²SCAN trajectory for each member, counted from the slab at rest and the projectile far away. All the methods share those structures, and what an impact leaves is partly chance, so their agreement doesn't make a jump between members a trend. No such energy has been checked against a measurement."], "members": [{"member": "30°", "r²SCAN": 3.49, "r²SCAN+rVV10": 3.15, "PBEsol": 2.85, "RPBE": 4.36}, {"member": "45°", "r²SCAN": 2.43, "r²SCAN+rVV10": 2.1, "PBEsol": 1.87, "RPBE": 3.22}], "agreement": {"margin": 0.2, "all methods": {"on_each_member's_sign": {"agree": 2, "disagree": 0}, "on_each_pair's_order": {"agree": 1, "disagree": 0}}, "r²SCAN+rVV10 against r²SCAN": {"on_each_member's_sign": {"agree": 2, "disagree": 0}, "on_each_pair's_order": {"agree": 1, "disagree": 0}, "mean_difference": -0.335, "mean_absolute_difference_as_percent_of_the_mean_size": 11.3, "mean_absolute_difference_in_changes_between_members_as_percent_of_their_mean_size": 0.9}, "PBEsol against r²SCAN": {"on_each_member's_sign": {"agree": 2, "disagree": 0}, "on_each_pair's_order": {"agree": 1, "disagree": 0}, "mean_difference": -0.6, "mean_absolute_difference_as_percent_of_the_mean_size": 20.3, "mean_absolute_difference_in_changes_between_members_as_percent_of_their_mean_size": 7.5}, "RPBE against r²SCAN": {"on_each_member's_sign": {"agree": 2, "disagree": 0}, "on_each_pair's_order": {"agree": 1, "disagree": 0}, "mean_difference": 0.83, "mean_absolute_difference_as_percent_of_the_mean_size": 28.0, "mean_absolute_difference_in_changes_between_members_as_percent_of_their_mean_size": 7.5}}}]}